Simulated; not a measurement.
{"reaction": "SiH(CH3)3 + SiF2 → CH3Si(CH3)2SiHF2", "what": "Insertion in the gas: SiF2 inserts into the Si–H bond.", "about": "One reaction of two uncharged molecules in the gas. The first is a precursor for atomic layer or chemical vapour deposition, a fragment of one or the product of its earlier exchanges, and the other a co-reactant, etchant, by-product or radical that it may meet. Such reactions run where doses overlap, and are only analogues of those on a surface. The reaction was listed by rule, so the same pair may react faster in another way, and its molecules may never have been made. Each is taken as a monomer, though some, such as BH3 and many of Al's, dimerise. Formulas show which atoms are joined, and no multiple bonds.", "method": {"program": "PySCF 2.15.1, in Gaussian basis sets with density fitting. Elements beyond Kr have scalar-relativistic core potentials, and lighter ones no relativity.", "search": "The learned potential OrbMol-v2 searched each molecule's shapes, conformers and spins. It sought the path from random guesses with the bonds half made, and by drawing the free molecules together, and followed each saddle down on both sides. Isomers of one complex are taken to interconvert freely.", "structures": "The lowest few forms of each molecule and the lowest path's saddles were relaxed in ωB97X-D3(BJ), in def2-TZVP with def2-SVP on C and H. So were that path's intermediates, and the reactants' complex and the deepest one where the potential binds them by over 34 kJ/mol, in one whole spin. That functional also gave the harmonic vibrations (by finite differences), the dipoles, the Mayer bond orders and the Hirshfeld charges, whose free atoms are spherical, spin-restricted Hartree–Fock ones.", "energies": "Single points on those structures in def2-TZVPD, with no counterpoise correction. ωB97M-V is the main method, and each molecule has the spin that is lowest in it. Open shells are unrestricted, and so is a singlet saddle, pair's complex or molecule with a partly filled d shell, where ωB97X-D3(BJ) finds that lower. Those states were tested for stability only in that functional, from which the others start. The d⁰ molecules of Cr, Ru and Os were tested too, unless a doubt says otherwise, but are taken as open shells only where all four functionals prefer that by 8 kJ/mol or more, since exact exchange favours it. Other singlet molecules are restricted and untested. r²SCAN has no exact exchange, and usually puts barriers too low. Spin–orbit coupling is left out, but for the levels of free O, OH and halogen atoms, which are from separate first-order PBE0 runs in our DFT code.", "CCSD(T)": "On restricted Hartree–Fock orbitals with a frozen core, in def2-TZVPP, plus MP2's change on going to def2-QZVPP. It isn't extrapolated to a complete basis. Transition metals' outer s and p shells, and the d shells of Ga to Br and In to I, are correlated in these valence bases with no counterpoise correction, which overbinds their saddles and complexes (by up to 26 kJ/mol, or 39%, in a few tests in MP2).", "thermal_terms": "Ideal gases at 1 bar, of rigid rotors with unscaled harmonic vibrations, each in one conformer. The entropy of modes under about 100 cm⁻¹ is damped by Grimme's formula. All the methods share these terms.", "rates": "Transition-state theory from the free reactants over each saddle, with Eckart's tunnelling. That is in series with their meeting, as hard spheres 5 Å across, and with the products' parting, by detailed balance with such a meeting (or for a single product, with its falling apart at kT/h). They're forward rates, in the limit of high pressure, with any complex in a steady state. An error of 10 kJ/mol changes one eightfold at 300 °C. The shared entropies' error can be tenfold too, and isn't in the spread."}, "known_errors": ["Against measurements on small molecules, ωB97M-V missed three of our five marks. Its reaction enthalpies are off by 7 kJ/mol on average (8%) in 27 cases with no transition metal, which passed, and by 20 (24%) in 14 with one, which missed. Its 16 rates of abstraction are off threefold on average, which passed. Its 12 other rates are off twentyfold, and their changes between like cases by 106%, which missed. The worst are its only two of transition metals: Ti(NMe2)4 with NH3 is ten million times too slow, for no known reason, and Fe(CO)4 with H2, which changes spin, 20,000 times too fast. Its 20 activation energies are off by 7 kJ/mol (42%), which missed. In that order CCSD(T), which lacks that Ti case, is off by 6%, 16%, elevenfold, eightfold and 21%. Four more cases have no calculated rate. Nearly all the rates are of silanes and germanes, and none is of Mo, W, Ru, Rh or Ir, nor of an exchange between centres, a silylation, an addition to an oxo or a transfer of O.", "In 47 random cases with a rate, most of them small, a separate search from other random starts gave one over ten times higher in 1 (2%), by 300,000 times, and over ten times lower in 2.", "DFT refines only the potential's lowest saddle for a stage, unless that fails. "], "molecules": {"SiH(CH3)3": {"spin": "singlet", "reacting_bonds": ["Si–H 1.49 Å, order 0.94"], "charges_e": ["Si +0.36"], "dipole_D": 0.64, "symmetry_number": 3}, "SiF2": {"spin": "singlet", "dipole_D": 1.09, "symmetry_number": 2}, "CH3Si(CH3)2SiHF2": {"spin": "singlet", "reacting_bonds": ["Si–Si 2.33 Å, order 0.91", "Si–H 1.49 Å, order 0.93"], "charges_e": ["Si +0.30", "Si +0.39"], "dipole_D": 2.84, "symmetry_number": 1}}, "the_parted_bond_in_the_product": "Si–H 3.29 Å, order 0.00", "reaction_enthalpy_at_298_K_kJ_mol": {"ωB97M-V": -105.1, "PW6B95-D3(BJ)": -120.5, "PBE0-D3(BJ)": -137.8, "r²SCAN-D4": -139.2, "CCSD(T)": -120.0, "range": "34.1 kJ/mol, 27% of their mean size", "signs": "agree"}, "of_which_zero_point_kJ_mol": 7.4, "reaction_entropy_at_298_K_J_mol_K": -154.6, "ωB97M-V_reaction_free_energy_at_1_bar_kJ_mol": {"100 °C": -46.7, "200 °C": -30.3, "300 °C": -13.9, "400 °C": 2.3}, "paths": [{"whole_spin": "singlet", "tries": 128, "path": "The lowest found. A lower one may exist.", "stages": [{"saddle_between": "the reactants' complex and the product, by descents on the potential, whose saddle is like this one", "imaginary_mode_cm-1": "434i", "enthalpy_over_the_free_reactants_at_298_K_kJ_mol": {"ωB97M-V": 100.8, "PW6B95-D3(BJ)": 82.9, "PBE0-D3(BJ)": 69.6, "r²SCAN-D4": 64.5, "CCSD(T)": 96.3, "range": "36.3 kJ/mol, 44% of their mean size", "signs": "agree"}, "of_which_zero_point_kJ_mol": 2.2, "entropy_at_298_K_J_mol_K": -155.7, "parting": ["Si–H 1.79 Å, order 0.37"], "forming": ["Si–Si 2.39 Å, order 0.80", "Si–H 1.69 Å, order 0.55"], "charge_on_the_first_reactants_atoms_e": 0.13, "structure_Å": "C 0.00 0.00 0.00; H -1.01 0.02 0.43; H 0.39 -1.03 0.00; H -0.07 0.33 -1.05; Si 1.15 1.11 0.97; H 1.67 2.83 1.02; C 1.06 0.82 2.81; H 1.51 -0.16 3.01; H 0.03 0.81 3.18; H 1.63 1.58 3.37; C 2.86 0.81 0.28; H 3.64 1.29 0.89; H 2.94 1.20 -0.75; H 3.06 -0.27 0.24; F 0.22 4.30 -0.27; Si 0.04 3.23 0.93; F 0.04 4.13 2.27"}]}], "rates": {"°C": [100, 200, 300, 400], "log10_rate_constant_cm3_per_molecule_and_s": {"ωB97M-V": [-28.7, -25.6, -23.6, -22.1], "PW6B95-D3(BJ)": [-26.2, -23.6, -21.9, -20.7], "PBE0-D3(BJ)": [-24.3, -22.2, -20.7, -19.7], "r²SCAN-D4": [-23.6, -21.6, -20.3, -19.3], "CCSD(T)": [-28.1, -25.1, -23.2, -21.8], "range": [5.1, 4.0, 3.3, 2.8]}, "ωB97M-V_log10_chance_per_collision": [-19.3, -16.2, -14.3, -12.8], "ωB97M-V_limited_at_300_°C_by": "a saddle", "ωB97M-V_tunnelling_factor_at_the_highest_saddle": [1.1, 1.1, 1.1, 1.0]}, "doubts": ["A single product has to lose its energy in collisions, so at a reactor's low pressure the rate can be far lower, or the product may fall apart in another way."], "run_times": ["search over shapes, conformers and spins, with the learned potential OrbMol-v2, 3 runs (3 to 17 atoms): 10 to 30 s each on 4 vCPUs (AMD EPYC, Intel Xeon).", "ωB97X-D3(BJ) relaxations and vibrations, and single points in four functionals, in PySCF, 2 runs (3 to 14 atoms): 40 to 213 s each on 4 vCPUs (AMD EPYC).", "ωB97X-D3(BJ) relaxations and vibrations, and single points in four functionals, in PySCF (17 atoms): 523 s on 8 vCPUs (AMD EPYC).", "search for a reaction's path, with the learned potential OrbMol-v2, 2 runs (17 atoms): 309 to 317 s each on 16 vCPUs (AMD EPYC).", "ωB97X-D3(BJ) saddle search and vibrations, and single points in four functionals, in PySCF (17 atoms): 938 s on 8 vCPUs (Intel Xeon).", "CCSD(T) in a triple-zeta basis, and MP2 in that and a quadruple-zeta one, in PySCF, 2 runs (17 atoms): 1,789 to 1,804 s each on 16 vCPUs (AMD EPYC, Intel Xeon).", "CCSD(T) in a triple-zeta basis, and MP2 in that and a quadruple-zeta one, in PySCF (14 atoms): 525 s on 8 vCPUs (Intel Xeon).", "CCSD(T) in a triple-zeta basis, and MP2 in that and a quadruple-zeta one, in PySCF (3 atoms): 43 s on 4 vCPUs (AMD EPYC)."]}